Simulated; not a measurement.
{"material": "Fm-3m NbN(100) on R-3m GeSb₂Te₄(0001)", "family": "metals on semiconductors and insulators", "design": {"substrate": "GeSb2Te4", "film": "NbN", "fit": 1}, "method": "One abrupt interface between two stoichiometric slabs in vacuum, at 0 K, with the film strained to the substrate. Indices are on the axes of each space group's standard setting. Each crystal was relaxed beforehand in r²SCAN+rVV10 in VASP. The learned potential PET-MAD ranked its faces and endings, and with D3 chose the arrangement, and but for magnetic metals and some other magnets set the film's thinning and inner displacements and each slab's far face, which DFT holds as they are. r²SCAN+rVV10 in our DFT code (PAW, 480 eV, dipole correction) relaxed up to 6 Å on each side of the interface, and the same atoms of each slab alone, for up to three pairs of endings. The values are those of the pair with the highest work of separation less the cost of its two cuts, which is the potential's less what the bare slabs gain in DFT. Band edges are those of the unstrained bulk crystals in HSE06, plus any spin–orbit shift, lined up by the atoms' potentials in each slab's middle, and followed to the interface along any field there. The spin–orbit shifts of GeSb₂Te₄ are HSE06's own, on that build. They're how far the whole zone's edges move, against the mean potential, when the coupling is turned on.", "check_against_measurements": {"summary": "The barriers were compared with published measurements on 249 pairs, whatever face was measured and with a pair's two barriers related by its measured gap, and were 0.45 eV off for electrons and 0.53 for holes (root mean square), with the largest misses on wide gaps. Their differences between two substrates under one metal beat predicting none, though for electrons only narrowly without the gaps of over 5 eV, but those between two metals on one substrate didn't: they were 0.44 eV off against 0.38, though 70% of those measured at 0.2 eV or more had the right sign. The works were compared with those of 62 pairs, mostly from liquid drops on ceramics or glass and then raised by 28% (the median by which the solid metals' calculated surface energies exceed their liquids' measured surface tensions), and were 0.76 J/m² too high on average, most of all on nitrides, SiC and diamond, and their differences were worse than predicting none (1.04 against 0.54 J/m²). The dipole is unchecked. Where two metals' barriers were calculated to differ by 0.65 eV or more, the measured difference was typically a third of that, so a ranking of metals is the calculation's, and may not hold in real contacts. The 25 electron barriers that were calculated at 0.6 eV or less, with 1.5 eV or more for holes, were 0.5 eV too low on average. About a fifth of the library was added after this comparison: most of its magnets, ordered alloys and semimetals, every crystal of over 24 atoms, and those with Pr, Nd or a noble gas. Eleven electron barriers with those metals, seven of them Cr's, were then 0.77 eV off, or 0.43 without Cr on BN, which was 2.2 eV too low. Three more were stopped unfinished.", "properties": {"electron barrier": {"bar": "missed, with an error in a change of substrate of 0.63 eV, against a bar of 0.40 and 1.31 for predicting no change", "least_change_taken_as_resolved": "0.65 eV"}, "hole barrier": {"bar": "missed, with an error in a change of substrate of 0.80 eV, against a bar of 0.40 and 1.71 for predicting no change", "least_change_taken_as_resolved": "0.8 eV"}}, "failed": {"a barrier's change between two metals on one substrate": "an error of 0.44 eV, against a bar of 0.40 and 0.38 for predicting no change", "work of separation": "an error in a change of 1.04 J/m², against a bar of 0.45 and 0.54 for predicting no change"}}, "known_limit": "Against measurements of liquid metals on crystals with a gap, this method's works of separation did worse than predicting no change. They are those of ideal, clean faces, and can be many times the measured ones, above all on diamond, SiC and nitrides. Our DFT code often warns that a k-mesh, which is shifted off Γ, lacks the crystal's symmetry. For 107 bulk crystals with that warning, the HSE06 gaps were within 0.1 eV of VASP's. Its effect on the slabs is untested.", "warnings": ["GeSb₂Te₄ is a small ordered cell, which stands for a crystal whose mixed atoms are usually disordered. Its gap and band edges may differ from a random one's by a few tenths of an eV.", "Nothing tests how far the two crystals would react in time, or whether this interface could be grown. Other faces, endings or oxygen contents can give very different values."], "caution": "Some of these results are doubtful; see the notes after them.", "substrate": {"formula": "GeSb2Te4", "space_group": "R-3m", "lattice_lengths_A": [4.26, 4.26, 41.25], "face": "(0001)", "cells_in_the_ending": 1, "outer_planes_before_relaxing": "Te, Sb at 1.7 Å", "on_the_relaxed_bare_face": "each element's outermost atom lies at a depth of 0.0 Å for Te, 1.7 Å for Sb and 5.4 Å for Ge", "hse06_gap_eV": 0.12, "r2scan_rvv10_gap_without_spin_orbit_coupling_eV": 0.31, "spin_orbit_coupling_included": true, "bare_ionisation_energy_eV": 4.6, "bare_electron_affinity_eV": 4.47}, "film": {"formula": "NbN", "space_group": "Fm-3m", "lattice_lengths_A": [4.404, 4.404, 4.404], "face": "(100)", "cells_in_the_ending": 1, "outer_planes_before_relaxing": "NbN, NbN at 2.2 Å", "on_the_relaxed_bare_face": "each element's outermost atom lies at a depth of 0.0 Å for N and 0.4 Å for Nb", "note": "The lattice lengths are the unstrained crystal's, and the bare levels the strained film's.", "bare_work_function_eV": 3.17}, "fit": "5 cells of NbN(100) on 3 of GeSb₂Te₄(0001), with [001] along [1-210], in 47.1 Å² and 102 atoms; the film is strained by +0.5% and −3.3% in the plane and +0.8% along its normal", "values": {"electron_barrier_eV": null, "hole_barrier_eV": null, "work_of_separation_J_per_m2": 0.7, "shortest_distance_across_A": 3.08, "interface_dipole_eV": null}, "standard_errors": {"electron_barrier_eV": null, "hole_barrier_eV": null, "interface_dipole_eV": null}, "definitions": {"electron_barrier_eV": "The substrate's conduction edge less the Fermi level.", "hole_barrier_eV": "The Fermi level less the substrate's valence edge.", "work_of_separation_J_per_m2": "The energy to part the interface into two relaxed slabs, with the film still strained.", "shortest_distance_across_A": "The shortest distance between an atom of the substrate and one of the film.", "interface_dipole_eV": "How far joining raises the film's levels against the substrate's, from where a common vacuum level puts them.", "standard_errors": "Rough allowances for tied endings, a field in a slab, charge in r²SCAN's bands or a semimetal's gap on the k-mesh. They aren't statistical, and leave out the method's own error."}, "search": ["the learned potential PET-MAD, with D3's dispersion, relaxed 32 placings, and has a work of separation of 0.80 J/m² for this one", "GeSb₂Te₄ ends, before relaxing and in one cell of its face, in Te, Sb at 1.7 Å", "NbN ends, before relaxing and in one cell of its face, in NbN, NbN at 2.2 Å"], "other_endings": [], "bonding": "shortest distance across 3.08 Å (Nb–Te, the film's atom first); contacts within 1.17 times their covalent radii and 0.7 Å of both atoms' shortest: Nb–Te 8.5 per nm² at 3.08–3.45 Å", "structure": {"cell_A": [[4.26, 0.0, 0.0], [-2.13, 11.067, 0.0], [0.0, 0.0, 51.84]], "symbols": "Te Sb Te Ge Te Sb Te Te Sb Te Ge Te Sb Te Te Sb Te Ge Te Sb Te Te Sb Te Ge Te Sb Te Te Sb Te Ge Te Sb Te Te Sb Te Ge Te Sb Te Nb N Nb N Nb N Nb N Nb N Nb N Nb N Nb N Nb N Nb N Nb N Nb N Nb N Nb N Nb N Nb N Nb N Nb N Nb N Nb N Nb N Nb N Nb N Nb N Nb N Nb N Nb N Nb N Nb N Nb N", "substrate_atoms": 42, "positions_from_the_learned_potential_A": [[0.0, 2.46, 6.56], [2.14, 1.23, 8.26], [0.0, 0.0, 10.27], [-0.0, 2.46, 11.92], [2.13, 1.23, 13.61], [2.13, 3.69, 15.62], [-0.0, 2.46, 17.32], [2.13, 1.23, 20.28], [0.0, 0.0, 21.98], [0.0, 2.46, 23.98], [2.13, 1.23, 25.67], [2.25, 3.66, 27.4], [-0.0, 2.46, 29.32], [2.41, 1.22, 31.12], [2.13, 6.15, 6.56], [0.01, 4.92, 8.26], [2.13, 3.69, 10.27], [2.13, 6.15, 11.92], [-0.0, 4.92, 13.61], [-0.0, 7.38, 15.62], [2.13, 6.15, 17.32], [-0.0, 4.92, 20.28], [2.13, 3.69, 21.98], [2.13, 6.15, 23.98], [-0.0, 4.92, 25.67], [-0.07, 7.4, 27.4], [2.05, 6.16, 29.33], [-0.16, 4.98, 31.08], [0.0, 9.84, 6.56], [2.14, 8.61, 8.26], [0.0, 7.38, 10.27], [-0.0, 9.84, 11.92], [2.13, 8.61, 13.61], [2.13, 11.07, 15.62], [-0.0, 9.84, 17.32], [2.13, 8.61, 20.28], [0.0, 7.38, 21.98], [0.0, 9.84, 23.98], [2.13, 8.61, 25.67], [4.21, 0.0, 27.44], [0.07, 9.82, 29.35], [2.01, 8.51, 31.1], [3.52, 3.33, 44.99], [1.39, 3.33, 45.28], [1.38, 3.34, 43.06], [3.51, 3.34, 42.86], [3.51, 3.33, 40.69], [1.38, 3.33, 40.69], [1.39, 3.52, 38.59], [3.52, 3.38, 38.39], [3.52, 3.34, 36.09], [1.39, 3.46, 36.32], [1.37, 3.43, 34.13], [3.5, 3.38, 33.9], [-0.74, 7.76, 44.99], [1.39, 7.76, 45.28], [1.38, 7.76, 43.06], [-0.75, 7.76, 42.86], [-0.75, 7.76, 40.69], [1.38, 7.76, 40.69], [1.4, 7.74, 38.58], [-0.74, 7.92, 38.39], [-0.74, 7.91, 36.08], [1.39, 7.75, 36.29], [1.43, 7.92, 34.06], [-0.69, 7.81, 33.89], [1.39, 5.54, 44.99], [-0.74, 5.55, 45.28], [-0.75, 5.55, 43.06], [1.38, 5.55, 42.86], [1.38, 5.54, 40.69], [-0.75, 5.54, 40.69], [-0.79, 5.67, 38.59], [1.34, 5.62, 38.34], [1.37, 5.6, 36.05], [-0.76, 5.64, 36.27], [-0.69, 5.54, 34.05], [1.45, 5.65, 33.89], [1.39, 1.12, 44.99], [3.52, 1.12, 45.28], [3.51, 1.12, 43.06], [1.38, 1.12, 42.86], [1.38, 1.12, 40.69], [3.51, 1.12, 40.69], [3.5, 1.08, 38.58], [1.38, 1.33, 38.41], [1.37, 1.3, 36.14], [3.5, 1.1, 36.31], [3.41, 1.23, 34.1], [1.28, 1.19, 33.99], [1.39, 9.97, 44.99], [-0.74, 9.97, 45.28], [-0.75, 9.98, 43.06], [1.38, 9.98, 42.86], [1.38, 9.97, 40.69], [-0.75, 9.97, 40.69], [-0.75, 10.19, 38.58], [1.38, 9.94, 38.38], [1.37, 9.93, 36.11], [-0.76, 10.14, 36.32], [-0.77, 10.01, 34.15], [1.36, 10.11, 33.95]], "relaxed_positions_A": [[0.0, 2.46, 6.56], [2.14, 1.23, 8.26], [0.0, 0.0, 10.27], [0.0, 2.46, 11.92], [2.13, 1.23, 13.61], [2.13, 3.69, 15.62], [0.0, 2.46, 17.32], [2.13, 1.23, 20.28], [0.0, 0.0, 21.98], [0.0, 2.46, 23.98], [2.13, 1.23, 25.67], [2.18, 3.67, 27.36], [-0.08, 2.47, 29.32], [2.35, 1.18, 31.12], [2.13, 6.15, 6.56], [0.01, 4.92, 8.26], [2.13, 3.69, 10.27], [2.13, 6.15, 11.92], [0.0, 4.92, 13.61], [0.0, 7.38, 15.62], [2.13, 6.15, 17.32], [0.0, 4.92, 20.28], [2.13, 3.69, 21.98], [2.13, 6.15, 23.98], [0.0, 4.92, 25.67], [-0.06, 7.38, 27.37], [2.13, 6.18, 29.3], [-0.12, 4.92, 31.02], [0.0, 9.84, 6.56], [2.14, 8.61, 8.26], [0.0, 7.38, 10.27], [0.0, 9.84, 11.92], [2.13, 8.61, 13.61], [2.13, 11.07, 15.62], [0.0, 9.84, 17.32], [2.13, 8.61, 20.28], [0.0, 7.38, 21.98], [0.0, 9.84, 23.98], [2.13, 8.61, 25.67], [4.25, -0.02, 27.41], [0.14, 9.85, 29.37], [2.08, 8.5, 31.15], [3.39, 3.05, 45.0], [1.26, 3.05, 45.29], [1.25, 3.05, 43.07], [3.38, 3.06, 42.87], [3.38, 3.05, 40.7], [1.25, 3.05, 40.7], [1.25, 3.25, 38.61], [3.39, 3.06, 38.4], [3.39, 3.08, 36.07], [1.26, 3.11, 36.35], [1.27, 3.11, 34.15], [3.4, 3.08, 33.76], [-0.87, 7.48, 45.0], [1.26, 7.48, 45.29], [1.25, 7.48, 43.07], [-0.88, 7.48, 42.87], [-0.88, 7.48, 40.7], [1.25, 7.48, 40.7], [1.26, 7.4, 38.58], [-0.87, 7.6, 38.4], [-0.85, 7.64, 36.11], [1.28, 7.39, 36.26], [1.3, 7.65, 34.07], [-0.82, 7.42, 33.91], [1.26, 5.26, 45.0], [-0.87, 5.26, 45.29], [-0.88, 5.27, 43.07], [1.25, 5.27, 42.87], [1.25, 5.26, 40.7], [-0.88, 5.26, 40.7], [-0.81, 5.35, 38.62], [1.32, 5.32, 38.28], [1.29, 5.2, 36.05], [-0.85, 5.36, 36.2], [-0.82, 5.18, 34.01], [1.32, 5.36, 33.89], [1.26, 0.84, 45.0], [3.39, 0.84, 45.29], [3.38, 0.84, 43.07], [1.25, 0.84, 42.87], [1.25, 0.84, 40.7], [3.38, 0.84, 40.7], [3.39, 0.76, 38.59], [1.26, 1.01, 38.4], [1.25, 1.01, 36.14], [3.39, 0.81, 36.27], [3.35, 0.99, 34.08], [1.22, 0.85, 33.98], [1.26, 9.69, 45.0], [-0.87, 9.69, 45.29], [-0.88, 9.7, 43.07], [1.25, 9.7, 42.87], [1.25, 9.69, 40.7], [-0.88, 9.69, 40.7], [-0.87, 9.89, 38.59], [1.26, 9.62, 38.4], [1.26, 9.59, 36.13], [-0.87, 9.87, 36.29], [-0.89, 9.64, 34.14], [1.23, 9.86, 33.94]], "largest_force_eV_per_A": 0.061}, "notes_on_the_results": {"warnings": ["Spin–orbit coupling may close or invert GeSb₂Te₄'s gap, so its edges may be out by a few tenths of an eV.", "The Fermi level has reached r²SCAN's own conduction band, whose carriers hold it back, so the barriers are less sure. The edges are read just behind the relaxed atoms.", "The comparison with measurements had no search of the whole zone, and took every spin–orbit shift from r²SCAN, so it doesn't test how the edges of GeSb₂Te₄ are found here."], "why_null": "Values of electron_barrier_eV, hole_barrier_eV and interface_dipole_eV that aren't known to be sound are left out."}, "run_times": ["structure search with the learned potential PET-MAD and D3 (102 atoms): 150 s on 16 vCPUs (AMD EPYC).", "r²SCAN+rVV10 potentials and edges of a bulk crystal in our DFT code (7 atoms): 18 s on 16 vCPUs (Intel Xeon).", "HSE06 band edges of a bulk crystal in our DFT code (7 atoms): 31 s on 16 vCPUs (AMD EPYC).", "r²SCAN+rVV10 relaxation of a slab in our DFT code, 4 runs (42 to 102 atoms): 82 to 1,574 s each on 16 vCPUs (AMD EPYC, Intel Xeon).", "r²SCAN+rVV10 single point of a slab in our DFT code, 3 runs (42 to 102 atoms): 101 to 674 s each on 16 vCPUs (Intel Xeon).", "HSE06 band edges of GeSb₂Te₄, at listed points and over the zone, in our DFT code (7 atoms): 35 s on 16 vCPUs (Intel Xeon).", "HSE06 band edges of GeSb₂Te₄ over the zone, without and with spin–orbit coupling, each started from r²SCAN, in our DFT code (7 atoms): 131 s on 16 vCPUs (Intel Xeon)."]}